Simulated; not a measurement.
{"formula": "Fr2LiLuCl6", "space_group": "Fm-3m", "property": "Bader charges", "method": {"name": "r²SCAN+rVV10, with Bader's analysis of the density", "program": "our DFT code", "known_error": "In our tests on over 100 crystals, our DFT code's and VASP's mean charges of an element differed by 0.01 e in the median, and by about 0.3 e at most, in perchlorates, where our DFT code's match a calculation with all the electrons."}, "notes": ["A Bader charge is not an oxidation state: in a salt it's usually smaller, and in an alloy it also counts how the atoms share the space.", "Our own script averages the atoms' charges, and gives any maximum of the density on a bond between two like atoms of a non-metal or metalloid to those atoms.", "The values leave out spin–orbit coupling.", "The remaining notes are on the crystal's structure and ground state.", "Nearly all the compounds of Fr from which the hull is built are copies of like elements' compounds, so a missing competing phase is likelier than usual.", "The gap of a halide in r²SCAN+rVV10 is typically 25 to 35% too narrow, by our tests.", "With spin–orbit coupling a gap in r²SCAN+rVV10 is usually too narrow, so it needn't be nearer the real one than the gap without."], "structure": {"cell": {"a": 10.394}, "sites": [["Fr", "8c", 0.25, 0.25, 0.25], ["Li", "4a", 0, 0, 0], ["Lu", "4b", 0.5, 0.5, 0.5], ["Cl", "24e", 0.2515, 0, 0]], "relaxed_in": "r²SCAN+rVV10", "starting_structure": "a guess, made by putting other elements into another crystal's structure, with its cell estimated from like compounds, by learned potentials and a fit to DFT's volumes"}, "values": {"mean_charges_e": {"Fr": 0.88, "Li": 0.92, "Lu": 2.13, "Cl": -0.8}, "mean_basin_volumes_Å3": {"Fr": 38.9, "Li": 3.9, "Lu": 13.1, "Cl": 31.0}}, "ground_state": {"method": "r²SCAN+rVV10", "program": "our DFT code", "energy_above_hull_meV_per_atom": 0, "magnetic_order": "none"}, "run_times": {"this_property": ["Our DFT code, r²SCAN+rVV10 single point with Bader charges (10 atoms, 5×5×5 k-mesh): 28 s on 4 vCPUs (Intel Xeon)."]}}